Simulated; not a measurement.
{"series": "Wet etching by peracetic acid with HF, as an oxidant, with 3 further water molecules: M(OH) with three M′H₃ groups, one of which leaves", "what_changes": "the elements M and M′", "about": "These values are gathered from the members' own records, and the series may have further members that aren't given here. A pair of members is compared in the methods that have both. The methods disagree on it if two put it in opposite orders, each by more than any stated margin, and it's otherwise too close to tell if one is within that margin. Signs are counted likewise. A percentage is null where the mean size is within the margin. Agreement between methods doesn't show that they're right.", "quantities": [{"quantity": "the free-energy barrier at 25 °C, in kJ/mol, as the largest rise from the separate reactants, their complex or an intermediate", "methods_and_checks": ["Each cluster is a free molecule, whose name gives the bond that breaks after a dash, or as atoms 1 and 2 of its SMILES, and one step's rate isn't a film's etch rate. The functionals' values are def2-TZVPD single points by PySCF 2.15.1, in SMD water unless another continuum is named, on B3LYP-D4's structures, which a learned potential proposed, and with B3LYP-D4's vibrations. Any CCSD(T) is Psi4 1.11's DLPNO, with MP2's correction to the basis limit and ωB97M-V's solvation. The separate reactants are the cluster alone, and the etchant with its waters, each at 1 mol/L but for water, which is pure. Every method's barrier is along the path whose top is the lowest found by ωB97M-V, though it may start from a minimum beside that path, and every method's highest free energy is on that same path, which needn't be the lowest by the other methods. These calculations missed their check against measurements. ωB97M-V's barriers are 13 kJ/mol (17%) off on average for molecules in water, and order 49 of 53 clearly different pairs rightly, but its differences are about as far off as the measured ones are large. Against films' etch rates it's 27 kJ/mol (30%) off for Si, Ge and their compounds, and 44 (54%) too low for metals' oxides. It orders only 24 of 35 clear pairs of films rightly, and wrongly makes nitride faster than silica in dilute HF, and Ge slower than Si in H₂O₂.", "In our oxidations by peroxides, ωB97M-V is on average 14 kJ/mol (about 12% of the barrier) above CCSD(T) at 100 highest saddles whose O–O is over 1.7 Å, by up to 49, but on average level with it at 292 shorter ones. So a barrier with a long O–O is probably too high, and its choice between two mechanisms with unlike O–O lengths is unreliable.", "The products' complex is the lowest oxidised form that was found, which may lie further steps beyond the last saddle.", "The etchant's parts start together, and the cost of bringing them together from a dilute bath is left out."], "members": [{"member": "Si(SiH₃)₂(OH)–SiH₃", "note": "Oxidation in several steps. Its zero leaves out the coming together of C₂H₄O₃ and HF from a dilute bath, whose free energy is +7 kJ/mol by ωB97M-V at 1 mol/L, from three waters round each.", "ωB97M-V": 87.9, "PBE0-D3(BJ)": 84.1, "LC-ωPBE-D3(BJ)": 102.0, "ωB97M-V in C-PCM": 101.6}, {"member": "Si(GeH₃)₂(OH)–GeH₃", "note": "Oxidation in several steps. Its zero leaves out the coming together of C₂H₄O₃ and HF from a dilute bath, whose free energy is +7 kJ/mol by ωB97M-V at 1 mol/L, from three waters round each.", "ωB97M-V": 85.2, "PBE0-D3(BJ)": 75.4, "r²SCAN-D4": 65.5, "LC-ωPBE-D3(BJ)": 100.6, "ωB97M-V in C-PCM": 87.9}, {"member": "Ge(SiH₃)₂(OH)–SiH₃", "note": "Oxidation in one step. Its zero leaves out the coming together of C₂H₄O₃ and HF from a dilute bath, whose free energy is +7 kJ/mol by ωB97M-V at 1 mol/L, from three waters round each.", "ωB97M-V": 76.3, "PBE0-D3(BJ)": 63.8, "r²SCAN-D4": 46.9, "LC-ωPBE-D3(BJ)": 88.0, "ωB97M-V in C-PCM": 72.9}, {"member": "Ge(GeH₃)₂(OH)–GeH₃", "note": "Oxidation in several steps. Its zero leaves out the coming together of C₂H₄O₃ and HF from a dilute bath, whose free energy is +7 kJ/mol by ωB97M-V at 1 mol/L, from three waters round each.", "ωB97M-V": 100.9, "PBE0-D3(BJ)": 90.2, "r²SCAN-D4": 62.8, "LC-ωPBE-D3(BJ)": 123.0, "ωB97M-V in C-PCM": 117.1}]}, {"quantity": "the path's highest free energy above the separate reactants at 25 °C, in kJ/mol", "methods_and_checks": ["Each cluster is a free molecule, whose name gives the bond that breaks after a dash, or as atoms 1 and 2 of its SMILES, and one step's rate isn't a film's etch rate. The functionals' values are def2-TZVPD single points by PySCF 2.15.1, in SMD water unless another continuum is named, on B3LYP-D4's structures, which a learned potential proposed, and with B3LYP-D4's vibrations. Any CCSD(T) is Psi4 1.11's DLPNO, with MP2's correction to the basis limit and ωB97M-V's solvation. The separate reactants are the cluster alone, and the etchant with its waters, each at 1 mol/L but for water, which is pure. Every method's barrier is along the path whose top is the lowest found by ωB97M-V, though it may start from a minimum beside that path, and every method's highest free energy is on that same path, which needn't be the lowest by the other methods. These calculations missed their check against measurements. ωB97M-V's barriers are 13 kJ/mol (17%) off on average for molecules in water, and order 49 of 53 clearly different pairs rightly, but its differences are about as far off as the measured ones are large. Against films' etch rates it's 27 kJ/mol (30%) off for Si, Ge and their compounds, and 44 (54%) too low for metals' oxides. It orders only 24 of 35 clear pairs of films rightly, and wrongly makes nitride faster than silica in dilute HF, and Ge slower than Si in H₂O₂.", "In our oxidations by peroxides, ωB97M-V is on average 14 kJ/mol (about 12% of the barrier) above CCSD(T) at 100 highest saddles whose O–O is over 1.7 Å, by up to 49, but on average level with it at 292 shorter ones. So a barrier with a long O–O is probably too high, and its choice between two mechanisms with unlike O–O lengths is unreliable.", "The products' complex is the lowest oxidised form that was found, which may lie further steps beyond the last saddle.", "The etchant's parts start together, and the cost of bringing them together from a dilute bath is left out."], "members": [{"member": "Si(SiH₃)₂(OH)–SiH₃", "ωB97M-V": 87.9, "PBE0-D3(BJ)": 84.1, "LC-ωPBE-D3(BJ)": 102.0, "ωB97M-V in C-PCM": 101.6}, {"member": "Si(GeH₃)₂(OH)–GeH₃", "ωB97M-V": 85.2, "PBE0-D3(BJ)": 75.4, "r²SCAN-D4": 65.5, "LC-ωPBE-D3(BJ)": 100.6, "ωB97M-V in C-PCM": 87.9}, {"member": "Ge(SiH₃)₂(OH)–SiH₃", "ωB97M-V": 71.9, "PBE0-D3(BJ)": 63.8, "r²SCAN-D4": 46.9, "LC-ωPBE-D3(BJ)": 88.0, "ωB97M-V in C-PCM": 72.5}, {"member": "Ge(GeH₃)₂(OH)–GeH₃", "ωB97M-V": 100.9, "PBE0-D3(BJ)": 90.2, "r²SCAN-D4": 62.8, "LC-ωPBE-D3(BJ)": 123.0, "ωB97M-V in C-PCM": 117.1}]}]}